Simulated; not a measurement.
{"formula": "Li3Pt2Ge2", "space_group": "R-3m", "property": "orbital make-up of the electronic states", "method": {"name": "r²SCAN, with Löwdin's projections of the states", "program": "our DFT code", "known_error": "In our tests on 61 crystals, our DFT code and VASP agreed within 0.05 eV on a centre and 1 point on a share nine times in ten, but another choice of orbitals often changes a share by 10 to 60% of itself, and typically moves a centre by 0.1 eV, or by 0.3 for an early metal's d and 0.7 for a metal's p."}, "notes": ["Our DFT code projects the states on free atoms' orbitals, made orthogonal by Löwdin's method, and our own script averages over energy, so counts and shares are approximate.", "A shell's centre is the mean energy of the middle 80% of its filled states, over all its element's atoms, and its marks are the means around their 10% and 90% points. Its count includes its share of the bonds, so a formally empty shell has one too.", "Energies are from the Fermi level, and states are counted down to −12 eV, or −17 for Ge 4s and Ge 4p. A shell may have gaps between its marks, so its centre is a mean and needn't be a level. Weight in a distant band can pull a mark far out, and the centre too.", "Densities of states are of both spins, and are converged to about 5%, except beside narrow peaks and in dips. Those at the Fermi level are averaged over about 0.1 eV, so beside a steep edge they take in its tail.", "The rest of the states lies in shells that aren't named, such as most elements' outer s, or in no orbital, as between the atoms. Most metals' empty p shells aren't projected on, so their neighbours' counts and shares take in part of that weight.", "These states are calculated without spin–orbit coupling, which would split Pt 5d."], "caution": "The crystal's structure or ground state is in some doubt; see the notes after the results.", "values": {"filled_shells": {"Pt 5d": {"electrons_per_atom": 9.1, "centre_eV": -3.65, "lower_mark_eV": -5.3, "upper_mark_eV": -1.9}, "Ge 4s": {"electrons_per_atom": 1.5, "centre_eV": -8.94, "lower_mark_eV": -10.6, "upper_mark_eV": -2.4}, "Ge 4p": {"electrons_per_atom": 3.1, "centre_eV": -3.55, "lower_mark_eV": -5.8, "upper_mark_eV": -0.6}}, "states_at_the_fermi_level_per_eV_per_atom": 0.3, "mean_states_per_eV_per_atom_in_ranges_from_the_fermi_level": {"−1.5 to 0 eV": 0.32, "−0.3 to 0 eV": 0.32, "0 to 0.3 eV": 0.28, "0 to 1.5 eV": 0.23}, "shares_at_the_fermi_level_percent": {"Ge 4p": 49, "Pt 5d": 29, "Ge 4s": 6, "the rest": 16}, "states_at_the_fermi_level_per_eV_per_atom_of_its_element": {"Pt 5d": 0.3, "Ge 4s": 0.066, "Ge 4p": 0.51}}, "structure": {"cell": {"a": 4.267, "c": 19.885}, "sites": [["Li", "3a", 0, 0, 0], ["Li", "6c", 0, 0, 0.1374], ["Pt", "6c", 0, 0, 0.2735], ["Ge", "6c", 0, 0, 0.4073]], "relaxed_in": "r²SCAN", "starting_structure": "a guess, made by putting other elements into another crystal's structure, and relaxing or resizing it with learned potentials"}, "ground_state": {"method": "r²SCAN", "program": "our DFT code", "energy_above_hull_meV_per_atom": 0, "magnetic_order": "none"}, "notes_on_the_results": {"notes": ["Within 1.5 eV of the Fermi level the density of states, per eV and atom and averaged over about 0.1 eV, is highest (0.40) at −0.70 eV. Within 1.5 eV of the Fermi level it is lowest (0.19) at +1.25 eV.", "The remaining notes are on the crystal's structure and ground state.", "Learned potentials relaxed some other structures of this formula and put them higher, and DFT didn't calculate them, so one may still be lower."]}, "run_times": {"this_property": ["Our DFT code, r²SCAN single point with density of states (7 atoms, 10×10×10 k-mesh, 18×18×18 k-mesh for the density of states): 9 s on 16 vCPUs (AMD EPYC)."]}}